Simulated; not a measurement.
{"formula": "Mg3Pt2Ge3", "space_group": "Cmcm", "property": "plasma frequency and Fermi velocity", "method": {"name": "r²SCAN", "program": "The DFT code and BoltzTraP2 26.3.1", "known_error": "In our tests on 28 metals, its plasma frequencies missed the measured ones by 13% in the median and were mostly too high, most of all in the magnets Fe and FeSn, at 1.7 and 2.6 times the measured."}, "notes": ["BoltzTraP2 interpolated the bands from 947 irreducible k-points. The sums over the Fermi surface are at 300 K, without spin–orbit coupling. The plasma frequency is Drude's, unscreened. All electrons are taken to have one mean free path λ, which isn't calculated. Correlations that make electrons heavier are left out."], "structure": {"cell": {"a": 4.161, "b": 9.639, "c": 14.197}, "sites": [["Mg", "4c", 0, 0.146, 0.25], ["Mg", "8f", 0, 0.4225, 0.1218], ["Pt", "8f", 0, 0.2913, 0.6076], ["Ge", "4c", 0, 0.8607, 0.25], ["Ge", "8f", 0, 0.1218, 0.0335]], "relaxed_in": "r²SCAN", "starting_structure": "a guess, made by putting other elements into a known structure and scaling its cell"}, "values": {"plasma_frequency_eV": 4.79, "rms_fermi_velocity_1e5_m_per_s": 7.39, "resistivity_times_mean_free_path_1e-16_ohm_m2": 16.6, "lowest_plasma_frequency_eV": 3.95, "highest_plasma_frequency_eV": 5.41, "resistivity_times_mean_free_path_along_best_axis_1e-16_ohm_m2": 13.0, "resistivity_times_mean_free_path_along_worst_axis_1e-16_ohm_m2": 23.6}, "ground_state": {"method": "r²SCAN", "program": "dft", "energy_above_hull_meV_per_atom": 14, "magnetic_order": "none"}, "notes_on_the_results": {"notes": ["The plasma frequency is 5.41 eV along a, 4.91 along c and 3.95 along b, with a root mean square of 4.79. On their own k-mesh, these sums have 0.29 states per eV and atom at the Fermi level.", "The resistivity times λ is 13.0 × 10⁻¹⁶ Ω m² along a, 16.3 along c and 23.6 along b, with a harmonic mean of 16.6."]}, "run_times": {"this_property": ["r²SCAN single point with band energies, 7 runs (16 atoms, 160 k-points): from 8 s (bands at 60 k-points) to 69 s (bands at 320 k-points) on 16 vCPUs, summing to 5.2 min.", "BoltzTraP2, band interpolation and Boltzmann transport, 4 runs (16 atoms, 8 bands): from 4 s (60 irreducible k-points) to 8 s (947 irreducible k-points) on 4 vCPUs (AMD EPYC), summing to 22 s.", "Together these used 85 vCPU-minutes."]}}